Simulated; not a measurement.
{"property": "migration barrier, by several methods", "host": "LiTaO3", "host_structure": "rhombohedral", "defect": "vacancy of Li", "charge": -1, "unpaired_electrons": 0, "definition": "One hop of an atom of Li into the fully charged vacancy, over the shortest distance between two sites of that element (in r²SCAN's perfect crystal, 3.75 Å), counted from the lower of its two ends. It had one elastic band, and no other path or form was sought, so it needn't be the barrier to long-range diffusion. That charge needn't be the stable one. This hop runs at 52° to the c axis, which lies along z.", "in_every_method": "The structures are r²SCAN's, in fixed supercells on the host's r²SCAN lattice, and the other methods' values are at those. A method shares the doubts of those that it builds on. There is no zero-point, thermal or spin–orbit term, and the two functionals have no added dispersion term. The supercells have no spin polarisation. A charged cell has a uniform background, and no correction, which would nearly cancel in a barrier.", "check_against_measurements": "The measured barriers were in cubic halides, LiH, MgO and SrTiO₃, and all but one were under 1 eV, so they say little of other oxides, nitrides or higher charges, whose errors may be several times as large.", "methods": [{"method": "r²SCAN", "program": "dft", "how": "Plane-wave PAW DFT at 520 eV, in 250 sites. The structures were relaxed with Γ alone, and the value is from single points with one mean-value k-point.", "known_error": "It missed 18 measured barriers of vacancies in simple salts and oxides by 0.10 eV on average (at worst 0.34 too low).", "barrier_eV": 1.27, "energies_of_the_band's_images_as_relaxed_eV": [0.0, 0.18, 0.67, 1.27, 0.87, 0.33, 0.0]}, {"method": "HSE06", "program": "dft", "how": "r²SCAN's value, plus the change from r²SCAN to HSE06 in self-consistent single points, in 80 sites at 520 eV with 2×2×2 k-points.", "known_error": "It missed 18 measured barriers of vacancies in simple salts and oxides by 0.12 eV on average (at worst 0.38 too low).", "barrier_eV": 1.19}, {"method": "RPA+ on r²SCAN's orbitals", "program": "dft", "how": "r²SCAN's value, plus the change from r²SCAN to exact exchange with random-phase correlation and a local short-range correction, evaluated once on r²SCAN's orbitals. That is for the whole cell of 80 sites at 500 eV, without the cores' correlation, at the one k-point (½, ½, 0).", "known_error": "It missed 18 measured barriers of vacancies in simple salts and oxides by 0.09 eV on average (at worst 0.33 too low). Another k-point moved its change by up to 0.24 eV in a test with a small gap, and by 0.03 or less in four others.", "barrier_eV": 1.37, "each_run_with_its_scf": ["14.6 minutes on 32 vCPUs, with 18 GiB", "10.3 minutes on 32 vCPUs, with 18 GiB"]}, {"method": "RPA+ on HSE06's orbitals", "program": "dft", "how": "HSE06's value, plus the change from HSE06 to exact exchange with random-phase correlation and a local short-range correction, evaluated once on HSE06's orbitals. That is for the whole cell of 80 sites at 500 eV, without the cores' correlation, at the one k-point (½, ½, 0).", "known_error": "It missed 18 measured barriers of vacancies in simple salts and oxides by 0.09 eV on average (at worst 0.34 too low). Other k-points moved its change by up to 0.05 eV in five hops in Si and Ge.", "barrier_eV": 1.36, "each_run_with_its_scf": ["15.2 minutes on 32 vCPUs, with 27 GiB", "17.5 minutes on 32 vCPUs, with 27 GiB"]}, {"method": "CCSD(T) embedded in RPA+", "program": "dft", "how": "The value in RPA+ on HSE06's orbitals, plus the change when coupled cluster with singles, doubles and perturbative triples replaces it for 50 electrons on and around 1 Li and 6 O, in the same cell and at the same k-point. It keeps about 8 to 11 virtual natural orbitals for each occupied one, with an MP2 correction for more. The rest of the crystal stays in RPA+.", "known_error": "It missed 18 measured barriers of vacancies in simple salts and oxides by 0.09 eV on average (at worst 0.34 too low). A larger region or more virtual orbitals moved it by up to 0.03 eV in five simple closed-shell hops.", "barrier_eV": 1.34, "each_run_with_its_scf_and_rpa": ["34.0 minutes on 32 vCPUs, with 32 GiB", "32.5 minutes on 32 vCPUs, with 32 GiB"]}], "warnings_in_those_runs": {"correlation_precision": "With these settings, the correlated method runs partly below double precision."}, "structures": {"about": "r²SCAN's places in the smaller cell, in Å, of the atoms near the change, at the minimum and then at the saddle, where like atoms are paired by nearness. A star marks CCSD(T)'s region.", "unit_cell_ang": [[-2.568, 4.449, 0.0], [2.568, 4.449, 0.0], [-2.568, -1.483, -4.601]], "supercell_ang": [[-5.137, 8.897, 0.0], [5.137, 8.897, 0.0], [-5.137, -2.966, -9.201]], "atoms": ["Li* 0.00 0.00 0.00 → 0.06 1.44 1.69", "O* -0.95 1.66 0.62 → -1.16 1.78 0.49", "O* 1.05 1.27 3.00 → 1.14 1.22 3.09", "O* 1.91 -0.02 0.68 → 1.99 -0.06 0.74", "O* -1.01 -1.64 0.68 → -1.08 -1.67 0.71", "O* 1.59 2.83 0.61 → 1.46 2.64 0.70", "O* 0.91 -1.26 -1.61 → 0.92 -1.28 -1.68", "O 0.61 1.45 -1.62 → 0.64 1.49 -1.71", "O -1.65 0.22 2.97 → -1.51 0.31 2.86", "O -1.59 -0.16 -1.63 → -1.63 -0.15 -1.69", "Ta 2.52 1.54 1.64 → 2.67 1.48 1.68", "Ta -2.52 1.52 1.64 → -2.67 1.53 1.61", "Ta 0.00 0.03 3.94 → 0.02 -0.02 4.00", "Ta -0.01 2.99 -0.63 → -0.02 2.95 -0.69", "O -2.04 2.90 3.01 → -2.04 2.91 2.97", "Ta -0.01 0.02 -2.96 → -0.02 0.02 -2.95", "Ta 2.57 -1.46 -0.65 → 2.50 -1.42 -0.64", "Ta -2.59 -1.45 -0.65 → -2.54 -1.43 -0.66", "O 1.63 -2.74 0.69 → 1.60 -2.75 0.67", "O -0.69 4.44 0.62 → -0.67 4.45 0.58", "O -3.22 -0.04 0.70 → -3.27 -0.05 0.69"]}, "run_times": ["r²SCAN relaxation of the crystal, in the DFT code (10 atoms): 16 s on 16 vCPUs (AMD EPYC).", "r²SCAN relaxation, in the DFT code, 4 runs (79 to 249 atoms): 13 to 46 s each on 16 vCPUs (AMD EPYC).", "r²SCAN elastic band, in the DFT code, 2 runs (79 to 249 atoms): 39 to 114 s each on 32 vCPUs (AMD EPYC).", "r²SCAN single point, in the DFT code, 4 runs (79 to 249 atoms): 15 to 50 s each on 16 vCPUs (AMD EPYC).", "HSE06 single point, in the DFT code, 2 runs (79 atoms): 73 to 75 s each on 16 vCPUs (AMD EPYC).", "RPA+ single point on r²SCAN's orbitals, in the DFT code, 2 runs (79 atoms): 617 to 880 s each on 32 vCPUs (AMD EPYC).", "RPA+ single point on HSE06's orbitals, in the DFT code, 2 runs (79 atoms): 915 to 1,050 s each on 32 vCPUs (AMD EPYC).", "CCSD(T) within RPA+ single point on HSE06's orbitals, in the DFT code, 2 runs (79 atoms): 1,953 to 2,041 s each on 32 vCPUs (AMD EPYC)."]}